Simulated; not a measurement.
{"formula": "AtI", "space_group": "Cmcm", "property": "orbital make-up of the electronic states", "method": {"name": "r²SCAN+rVV10, with Löwdin's projections of the states", "program": "our DFT code", "known_error": "In our tests on 61 crystals, our DFT code and VASP agreed within 0.05 eV on a centre and 1 point on a share nine times in ten, but another choice of orbitals often changes a share by 10 to 60% of itself, and typically moves a centre by 0.1 eV, or by 0.3 for an early metal's d and 0.7 for a metal's p."}, "notes": ["Our DFT code projects the states on free atoms' orbitals, made orthogonal by Löwdin's method, and our own script averages over energy, so counts and shares are approximate.", "A shell's centre is the mean energy of the middle 80% of its filled states, over all its element's atoms, and its marks are the means around their 10% and 90% points. Its count includes its share of the bonds, so a formally empty shell has one too.", "Energies are from the valence-band top, and states are counted down to −17 eV. A shell may have gaps between its marks, so its centre is a mean and needn't be a level. Weight in a distant band can pull a mark far out, and the centre too.", "The shares of the highest filled and the lowest empty state are means over any states that are degenerate with them. Those within 0.3 eV can differ, since a flatter band nearby can outweigh that state.", "The rest of the states lies in shells that aren't named, such as most elements' outer s, or in no orbital, as between the atoms.", "These states are calculated without spin–orbit coupling, which would split At 6p and I 5p.", "The remaining notes are on the crystal's structure and ground state.", "Nearly all the compounds of At from which the hull is built are copies of like elements' compounds, so a missing competing phase is likelier than usual.", "Spin–orbit coupling, left out unless a result names it, is strong in At. In our r²SCAN tests it raised four astatides' formation energies by 0.2 eV per At atom, lowered KAtF₄'s by as much, and narrowed the astatides' gaps by up to 0.9 eV.", "The gap of a halide in r²SCAN+rVV10 is typically 25 to 35% too narrow, by our tests.", "With spin–orbit coupling a gap in r²SCAN+rVV10 is usually too narrow, so it needn't be nearer the real one than the gap without."], "structure": {"cell": {"a": 7.255, "b": 5.055, "c": 9.56}, "sites": [["At", "4a", 0, 0, 0], ["I", "4c", 0, 0.3577, 0.25]], "relaxed_in": "r²SCAN+rVV10", "starting_structure": "a guess, made by putting other elements into another crystal's structure, with its cell estimated from like compounds, by learned potentials and a fit to DFT's volumes"}, "values": {"filled_shells": {"At 6p": {"electrons_per_atom": 4.9, "centre_eV": -1.75, "lower_mark_eV": -4.4, "upper_mark_eV": -0.3}, "I 5p": {"electrons_per_atom": 5.1, "centre_eV": -2.24, "lower_mark_eV": -4.4, "upper_mark_eV": -0.5}}, "shares_within_0.3_eV_of_the_valence_band_top_percent": {"At 6p": 61, "I 5p": 38, "the rest": 1}, "shares_within_0.3_eV_of_the_conduction_band_bottom_percent": {"At 6p": 53, "I 5p": 41, "the rest": 7}, "shares_of_the_highest_filled_state_percent": {"At 6p": 60, "I 5p": 37, "the rest": 2}, "shares_of_the_lowest_empty_state_percent": {"At 6p": 52, "I 5p": 41, "the rest": 8}}, "ground_state": {"method": "r²SCAN+rVV10", "program": "our DFT code", "energy_above_hull_meV_per_atom": 0, "magnetic_order": "none"}, "notes_on_the_results": {"notes": ["The remaining notes are on the crystal's structure and ground state.", "Rough estimates put some other structures of this formula higher. They rest partly on a stored DFT result in our DFT code's r²SCAN, shifted by a fit to the scale of our DFT code's r²SCAN+rVV10, and partly on a structure that a learned potential relaxed, and DFT didn't."]}, "run_times": {"this_property": ["Our DFT code, r²SCAN+rVV10 single point with density of states (4 atoms, 108 k-points, 1,176-point k-mesh for the density of states): 11 s on 16 vCPUs (Intel Xeon)."]}}